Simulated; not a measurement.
{"formula": "NbTe2", "space_group": "P6_3/mmc", "property": "plasma frequency and Fermi velocity", "method": {"name": "r²SCAN+rVV10", "program": "The DFT code and BoltzTraP2 26.3.1", "known_error": "In our tests on 28 metals, its plasma frequencies missed the measured ones by 13% in the median and were mostly too high, most of all in the magnets Fe and FeSn, at 1.7 and 2.6 times the measured."}, "notes": ["BoltzTraP2 interpolated the bands from 260 irreducible k-points. The sums over the Fermi surface are at 300 K, without spin–orbit coupling. The plasma frequency is Drude's, unscreened. All electrons are taken to have one mean free path λ, which isn't calculated. Correlations that make electrons heavier are left out.", "These are the figures of the magnetic order that is given, and can change much with that order.", "The remaining notes are on the crystal's structure and ground state.", "r²SCAN+rVV10 can give a metal moments that are too large, or that the real one lacks, and can choose the wrong order."], "caution": "The crystal's structure or ground state is in some doubt; see the notes after the results.", "structure": {"cell": {"a": 3.712, "c": 13.801}, "sites": [["Nb", "2b", 0, 0, 0.25], ["Te", "4f", "1/3", "2/3", 0.1185]], "relaxed_in": "r²SCAN+rVV10", "starting_structure": "a guess, made by putting other elements into a known structure and scaling its cell"}, "values": {"plasma_frequency_eV": 1.52, "rms_fermi_velocity_1e5_m_per_s": 2.26, "resistivity_times_mean_free_path_1e-16_ohm_m2": 50.9, "lowest_plasma_frequency_eV": 0.4, "highest_plasma_frequency_eV": 1.84, "resistivity_times_mean_free_path_along_best_axis_1e-16_ohm_m2": 35.0, "resistivity_times_mean_free_path_along_worst_axis_1e-16_ohm_m2": 537}, "ground_state": {"method": "r²SCAN+rVV10", "program": "dft", "energy_above_hull_meV_per_atom": 0, "magnetic_order": "antiferromagnetic", "kind_of_order_is_decided_in_this_method": false}, "notes_on_the_results": {"notes": ["The plasma frequency is 1.84 eV in the ab plane and 0.40 along c, with a root mean square of 1.52. On their own k-mesh, these sums have 0.48 states per eV and atom at the Fermi level.", "The resistivity times λ is 35.0 × 10⁻¹⁶ Ω m² in the ab plane and 537 along c, with a harmonic mean of 50.9.", "The remaining notes are on the crystal's structure and ground state.", "The magnetic order is undecided, since the lowest states are too close to rank with confidence."]}, "run_times": {"this_property": ["r²SCAN+rVV10 single point with band energies, 5 runs (6 atoms, 676 k-points, spin-polarised): from 15 s (bands at 60 k-points) to 34 s (bands at 320 k-points) on 16 vCPUs (AMD EPYC), summing to 2.0 min.", "BoltzTraP2, band interpolation and Boltzmann transport, 3 runs (6 atoms, 6 bands): from 3 s (108 irreducible k-points) to 4 s (260 irreducible k-points) on 4 vCPUs (AMD EPYC), summing to 11 s.", "Together these used 33 vCPU-minutes."]}}